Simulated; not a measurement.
{"formula": "La2AlSn", "space_group": "Amm2", "property": "magnetic ground state among collinear orders", "method": {"name": "r²SCAN", "program": "dft", "known_error": "On metals with no moment on V to Ni or in an f shell in our tests, it told rightly whether a magnet has a net moment or is an antiferromagnet in 4 of 7, gave moments to 7 of 18 that have no magnetic order, and made weak magnets' moments several times too large. Its competing phases and elements may have used any of our builds. Put on one zero, their energies agreed within 0.13 meV per atom in nine of ten, but about one magnetic run in fifty ended in another state."}, "notes": ["The moments are spins alone, and a site's is that within a sphere whose radius is about 0.4 of its atom's shortest bond.", "A label such as La1 counts that element's sites, in the structure's order.", "The values with spin–orbit coupling rest on a further run, with no atom moved and the spins started along c. All the others leave it out.", "The polarisation is averaged over about 0.1 eV.", "r²SCAN can give a metal moments that are too large, or that the real one lacks, and can choose the wrong order."], "caution": "Some of these results are doubtful; see the notes after them.", "structure": {"cell": {"a": 4.398, "b": 4.745, "c": 11.923}, "sites": [["La", "2a", 0, 0, 0], ["La", "2b", 0.5, 0, 0.2834], ["Al", "2a", 0, 0, 0.7173], ["Sn", "2b", 0.5, 0, 0.5715]], "relaxed_in": "r²SCAN", "starting_structure": "a guess, made by putting other elements into another crystal's structure, and relaxing or resizing it with learned potentials"}, "values": {"magnetic_order": "ferromagnetic", "kind_of_order_is_decided_in_this_method": false, "net_moment_μB_per_formula_unit": 1.03, "magnetisation_T": 0.096, "site_moments_μB": {"La1": 0.18, "La2": 0.18}, "spin_polarisation_at_fermi_level_percent": 26, "with_spin_orbit": {"sizes_of_spin_moments_μB": {"La": 0.18}, "net_spin_moment_μB_per_formula_unit": 1.03}, "without_it_on_the_same_k_points": {"sizes_of_spin_moments_μB": {"La": 0.18}, "net_spin_moment_μB_per_formula_unit": 1.03}, "list_of_orders": [{"order": "parallel spins", "energy_meV_per_magnetic_atom": 0}, {"order": "spins opposed in all of the La1–La2 pairs at 4.03 Å (0.2 μB on only half of the La)", "energy_meV_per_magnetic_atom": 1.9}, {"order": "no moments", "energy_meV_per_magnetic_atom": 33}]}, "ground_state": {"method": "r²SCAN", "program": "dft", "energy_above_hull_meV_per_atom": 36}, "notes_on_the_results": {"notes": ["By their coarse meshes of k-points, the list's energies can be several meV off.", "The magnetic order is undecided, since the lowest states are too close to rank with confidence. One of them has opposed spins and no net moment, and the values are for another.", "This is the lowest state found from 11 collinear starts. The list's distances and energies, per La, are from rougher runs with fewer k-points, on the structure relaxed from parallel spins. With the two compared states relaxed and with the full k-points, the best other state lies 1.3 meV per La higher."]}}